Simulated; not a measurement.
{"series": "Local modes of an interstitial atom in zinc-blende CdTe", "what_changes": "the atom, with its charge", "about": "These values are gathered from the members' own records, and the series may have further members that aren't given here. A pair of members is compared in the methods that have both. The methods disagree on it if two put it in opposite orders, each by more than any stated margin, and it's otherwise too close to tell if one is within that margin. Signs are counted likewise. A percentage is null where the mean size is within the margin. Agreement between methods doesn't show that they're right.", "quantities": [{"quantity": "the harmonic wavenumber of the highest local vibrational mode of the defect's light atoms and their neighbours, in cm⁻¹", "methods_and_checks": ["Plane-wave PAW DFT in VASP, by finite displacements, in cells of 64 to 224 sites. Each method relaxes the defect itself, on one fixed lattice. A mode counts as local only outside the host's phonon bands, so a defect with none may still vibrate faster than one whose mode lies in a gap between them. Another method's value is for the mode that is highest in r²SCAN, though it may not be that method's own highest. It's r²SCAN's value times their ratio, which may be from a smaller cell or fewer k-points. A small v is a vacancy. For modes of H, r²SCAN passed a check against 43 measured lines, mostly stretches, in Si, Ge, III–V and II–VI compounds and oxides. Taking the anharmonic fundamental where one is given, it was 3.3% off on average and 12% at worst, and its changes between defects in one host were 15% off, with the right sign in all 61 that were over 3%. Ten of those stretches have only a harmonic value, which was 5% too high on average. With the same anharmonic shifts, HSE06 was about 4% off (mostly too high), PBEsol 6% (mostly too low) and RPBE 3%."], "members": [{"member": "H_i(+1)", "note": "In r²SCAN it lies 1168% above the host's phonon bands. The light atom with the largest share is H (99%), which is nearest to Te at 1.67 Å.", "r²SCAN": 2008.0, "HSE06": 2064.0, "PBEsol": 1891.0, "RPBE": 1955.0}, {"member": "H_i(-1)", "note": "In r²SCAN it lies 610% above the host's phonon bands. The light atom with the largest share is H (100%), which is nearest to Cd at 1.95 Å and Cd at 1.96 Å.", "r²SCAN": 1125.0, "HSE06": 1124.0, "PBEsol": 1126.0, "RPBE": 1069.0}], "agreement": {"margin": 10.0, "all methods": {"on_each_member's_sign": {"agree": 2, "disagree": 0}, "on_each_pair's_order": {"agree": 1, "disagree": 0}}, "HSE06 against r²SCAN": {"on_each_member's_sign": {"agree": 2, "disagree": 0}, "on_each_pair's_order": {"agree": 1, "disagree": 0}, "mean_difference": 27.5, "mean_absolute_difference_as_percent_of_the_mean_size": 1.8, "mean_absolute_difference_in_changes_between_members_as_percent_of_their_mean_size": 6.5}, "PBEsol against r²SCAN": {"on_each_member's_sign": {"agree": 2, "disagree": 0}, "on_each_pair's_order": {"agree": 1, "disagree": 0}, "mean_difference": -58.0, "mean_absolute_difference_as_percent_of_the_mean_size": 3.8, "mean_absolute_difference_in_changes_between_members_as_percent_of_their_mean_size": 13.4}, "RPBE against r²SCAN": {"on_each_member's_sign": {"agree": 2, "disagree": 0}, "on_each_pair's_order": {"agree": 1, "disagree": 0}, "mean_difference": -54.5, "mean_absolute_difference_as_percent_of_the_mean_size": 3.5, "mean_absolute_difference_in_changes_between_members_as_percent_of_their_mean_size": 0.3}}}]}